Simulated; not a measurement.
{"formula": "LaAu2O4", "space_group": "C2/c", "property": "effective masses", "method": {"name": "r²SCAN without spin–orbit coupling or phonons, as the bare bands' conductivity masses, averaged over each edge's carriers at 300 K", "program": "The DFT code and BoltzTraP2 26.3.1"}, "notes": ["A carrier's mass is the harmonic mean over directions.", "The distance to the next band is the least at one k-point, among the states within 0.1 eV of the edge.", "Spin–orbit coupling on its heavy atoms can change the masses markedly.", "The moments are held in their order, which a real crystal may have lost at 300 K. Another order, even of nearly the same energy, can halve or double a heavy mass.", "Coordinates of k are in the reciprocal axes of the conventional cell.", "The remaining notes are on the crystal's structure and ground state.", "r²SCAN can choose the wrong magnetic order, or give one to a crystal that really has none."], "caution": "Some of these results are doubtful; see the notes after them.", "values": {"electron_mass_mₑ": 6.4, "electron_masses_by_direction_mₑ": {"along b": 5.8, "at 3° from c": 6.5, "at 3° from the normal to the bc plane": 7.1}, "electron_density_of_states_mass_mₑ": 9.1, "effective_density_of_conduction_states_at_300_K_per_cm3": 6.9e+20, "conduction_bottom_at": "near k = (0.33, 0.52, 0)", "distance_to_the_next_conduction_band_of_its_spin_eV": 0.14, "hole_mass_mₑ": 8.7, "hole_masses_by_direction_mₑ": {"at 7° from the normal to the ab plane": 5.8, "along b": 6.7, "at 7° from a": 40}, "hole_density_of_states_mass_mₑ": 11, "effective_density_of_valence_states_at_300_K_per_cm3": 9.3e+20, "valence_top_at": "zone-boundary point k = (0.5, 0.5, −0.5)", "distance_to_the_next_valence_band_of_its_spin_eV": 1.14}, "structure": {"cell": {"a": 8.596, "b": 10.336, "c": 6.106, "beta": 133.32}, "sites": [["La", "4e", 0, 0.3755, 0.25], ["Au", "4a", 0, 0, 0], ["Au", "4c", 0.25, 0.25, 0], ["O", "8f", 0.1666, 0.1796, 0.2147], ["O", "8f", 0.1952, 0.4239, 0.0872]], "relaxed_in": "r²SCAN", "starting_structure": "a guess, made by putting other elements into another crystal's structure, and relaxing or resizing it with learned potentials"}, "ground_state": {"method": "r²SCAN", "program": "dft", "energy_above_hull_meV_per_atom": 56, "magnetic_order": "antiferromagnetic"}, "notes_on_the_results": {"notes": ["The gap of these bands, 0.74 eV, is well under HSE06's, 1.87, so their edges may be other states than the real ones, or have other shapes.", "The remaining notes are on the crystal's structure and ground state.", "Without a U, the gap in r²SCAN of a compound with moments on an open d shell can be several times too narrow."], "on_the_method": {"known_error": "We have no test on magnets or on bands as narrow as its electrons' and holes', whose masses depend strongly on the functional, and whose real carriers often hop as small polarons."}}, "run_times": {"this_property": ["r²SCAN single point with band energies, 6 runs (14 atoms, 192 k-points, spin-polarised): from 16 s (bands at 1 k-point) to 67 s (bands at 132 k-points) on 16 vCPUs, summing to 4.1 min.", "BoltzTraP2, band interpolation and Boltzmann transport (14 atoms, 6 bands, 654 irreducible k-points): 12 s on 4 vCPUs (AMD EPYC).", "Together these used 67 vCPU-minutes."]}}